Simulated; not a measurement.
{"series": "Pairs of an interstitial C with a defect between the sites in silicon, at the charge -1", "what_changes": "the partner", "about": "These values are gathered from the members' own records, and the series may have further members that aren't given here. A pair of members is compared in the methods that have both. The methods disagree on it if two put it in opposite orders, each by more than any stated margin, and it's otherwise too close to tell if one is within that margin. Signs are counted likewise. A percentage is null where the mean size is within the margin. Agreement between methods doesn't show that they're right.", "quantities": [{"quantity": "the relaxation volume with the Fermi level tied to the valence band's edge, in Å³", "methods_and_checks": ["Plane-wave PAW DFT, from supercells' stresses, with each method on its own lattice. Against measurements, and as a share of their mean size, HSE06 missed the volumes of 12 dopants in Si, Ge, GaAs and diamond by 20% on average, the pressure shifts of 16 levels in Si, Ge, GaAs and InP by 19%, and the traceless dipoles of 6 defects in Si and diamond by 26%, with every clear sign right. Most of those levels' shifts are largely the band's own. No other host was checked, and so no oxide or nitride."], "members": [{"member": "an interstitial C", "HSE06": 18.7, "DD-r²SCAN": 18.7, "r²SCAN": 18.4}, {"member": "an interstitial F", "HSE06": 13.8, "DD-r²SCAN": 14.0, "r²SCAN": 14.1}, {"member": "an interstitial H", "HSE06": 5.9, "DD-r²SCAN": 6.3, "r²SCAN": 6.2}, {"member": "an interstitial N", "HSE06": 15.5, "DD-r²SCAN": 15.4, "r²SCAN": 15.3}], "agreement": {"margin": 0.7, "all methods": {"on_each_member's_sign": {"agree": 4, "disagree": 0}, "on_each_pair's_order": {"agree": 6, "disagree": 0}}, "DD-r²SCAN against HSE06": {"on_each_member's_sign": {"agree": 4, "disagree": 0}, "on_each_pair's_order": {"agree": 6, "disagree": 0}, "mean_difference": 0.125, "mean_absolute_difference_as_percent_of_the_mean_size": 1.3, "mean_absolute_difference_in_changes_between_members_as_percent_of_their_mean_size": 4.2}, "r²SCAN against HSE06": {"on_each_member's_sign": {"agree": 4, "disagree": 0}, "on_each_pair's_order": {"agree": 6, "disagree": 0}, "mean_difference": 0.025, "mean_absolute_difference_as_percent_of_the_mean_size": 2.0, "mean_absolute_difference_in_changes_between_members_as_percent_of_their_mean_size": 5.7}}}]}